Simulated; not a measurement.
{"formula": "Ra2Eu(BO3)2", "space_group": "C2/m", "property": "orbital make-up of the electronic states", "method": {"name": "r²SCAN, with Löwdin's projections of the states", "program": "our DFT code", "known_error": "In our tests on 61 crystals, our DFT code and VASP agreed within 0.05 eV on a centre and 1 point on a share nine times in ten, but another choice of orbitals often changes a share by 10 to 60% of itself, and typically moves a centre by 0.1 eV, or by 0.3 for an early metal's d and 0.7 for a metal's p."}, "notes": ["Our DFT code projects the states on free atoms' orbitals, made orthogonal by Löwdin's method, and our own script averages over energy, so counts and shares are approximate.", "A shell's centre is the mean energy of the middle 80% of its filled states, over all its element's atoms, and its marks are the means around their 10% and 90% points. Its count includes its share of the bonds, so a formally empty shell has one too.", "What a shell has below the lowest energy that is counted, as in the 2s bands of N, O and F, is left out, so its count can be short.", "Energies are from the Fermi level, and states are counted down to −12 eV. A shell may have gaps between its marks, so its centre is a mean and needn't be a level. Weight in a distant band can pull a mark far out, and the centre too.", "Densities of states are of both spins, and are converged to about 5%, except beside narrow peaks and in dips. Those at the Fermi level are averaged over about 0.1 eV, so beside a steep edge they take in its tail.", "The rest of the states lies in shells that aren't named, such as most elements' outer s, or in no orbital, as between the atoms. Most metals' empty p shells aren't projected on, so their neighbours' counts and shares take in part of that weight.", "The empty d shell of Ra is projected on for the shares, and not for the counts.", "The d shells of Ra and Eu are wide enough to take in part of the neighbours' states, so their weight in the filled states and at the Fermi level can be too high.", "These states are calculated without spin–orbit coupling, which would split Eu 4f.", "The remaining notes are on the crystal's structure and ground state.", "Nearly all the compounds of Ra from which the hull is built are copies of like elements' compounds, so a missing competing phase is likelier than usual.", "r²SCAN can make the volume of a compound of divalent Eu 5% too small.", "r²SCAN can choose the wrong magnetic order in a metal."], "caution": "The crystal's structure or ground state is in some doubt; see the notes after the results.", "values": {"filled_shells": {"Eu 5d": {"electrons_per_atom": 0.9, "centre_eV": -6.76, "lower_mark_eV": -9.2, "upper_mark_eV": -4.8}, "Eu 4f": {"electrons_per_atom": 7.0, "centre_eV": -0.14, "lower_mark_eV": -0.2, "upper_mark_eV": 0.0}, "B 2p": {"electrons_per_atom": 1.0, "centre_eV": -7.92, "lower_mark_eV": -8.4, "upper_mark_eV": -7.1}, "O 2p": {"electrons_per_atom": 5.0, "centre_eV": -6.27, "lower_mark_eV": -8.9, "upper_mark_eV": -4.6}}, "states_at_the_fermi_level_per_eV_per_atom": null, "mean_states_per_eV_per_atom_in_ranges_from_the_fermi_level": {"−1.5 to 0 eV": 0.42, "−0.3 to 0 eV": 2.12, "0 to 0.3 eV": 0.009, "0 to 1.5 eV": 0.11}, "shares_at_the_fermi_level_percent": {"Eu 4f": 97, "O 2p": 1, "Ra 6d": 1, "the rest": 1}, "states_at_the_fermi_level_per_eV_per_atom_of_its_element": null}, "structure": {"cell": {"a": 10.032, "b": 5.581, "c": 6.982, "beta": 119.96}, "sites": [["Ra", "4i", 0.2103, 0, 0.6859], ["Eu", "2a", 0, 0, 0], ["B", "4i", 0.4403, 0, 0.2483], ["O", "4i", 0.2839, 0, 0.1738], ["O", "8j", 0.0189, 0.2852, 0.2804]], "relaxed_in": "r²SCAN", "starting_structure": "a guess, made by putting other elements into another crystal's structure, with its cell estimated from like compounds, by learned potentials and a fit to DFT's volumes"}, "ground_state": {"method": "r²SCAN", "program": "our DFT code", "energy_above_hull_meV_per_atom": 0, "magnetic_order": "ferromagnetic", "kind_of_order_is_decided_in_this_method": false}, "notes_on_the_results": {"notes": ["No value is given for the states at the Fermi level, since the states vary too steeply with energy there for an average to describe them.", "Within 1.5 eV of the Fermi level the density of states, per eV and atom and averaged over about 0.1 eV, is highest (2.74) at −0.15 eV. It stays above half of that from −0.28 to −0.03 eV. Unaveraged, it is under 0.002, as in a gap or a very light band, from about −4.26 to −0.26 eV.", "The remaining notes are on the crystal's structure and ground state.", "The magnetic order is undecided, since the lowest states are too close to rank with confidence.", "r²SCAN puts europium's filled 4f states too high, which often closes a gap, and then makes its magnetic order unreliable. In that functional the crystal's electrons nearly fill whole bands, so the real one may well be a semiconductor."]}, "run_times": {"this_property": ["Our DFT code, r²SCAN single point with density of states, 2 runs (11 atoms, 8×8×8 k-mesh, 14×14×14 k-mesh for the density of states, spin-polarised): 2.1 to 3.1 min each on 16 vCPUs (Intel Xeon).", "Of these, the runs added for the analysis of the shells (methods run: r²SCAN) used 50 vCPU-minutes.", "Of these, the runs added for the analysis of the Fermi level (methods run: r²SCAN) used 33 vCPU-minutes.", "A calculation may also rest on runs that weren't added for it."]}}